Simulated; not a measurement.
{"property": "nucleation of a metal on a surface: a small cluster, flat against heaped", "metal": "Sn", "atoms": 5, "substrate": "Si(111), with one CH₃ on each top Si atom", "series": ["Sn clusters on Si(111), with one CH₃ on each top Si atom, by the number of atoms", "Clusters of 5 atoms on Si(111), with one CH₃ on each top Si atom, by the metal", "Clusters of 5 Sn atoms, by the substrate"], "slab": "The slab was cut from the bulk crystal, with 3 bilayers and an H-capped back. The lowest bilayer and its H are held. Its cell has 99 atoms. A cluster on top may be only metastable, and bindings can't be compared between metals here.", "method": "Plane-wave PAW DFT, with a dipole correction, a 2×2 k-mesh and 0.03 eV of Gaussian smearing, from which the energies are extrapolated to none. r²SCAN+rVV10 (cutoff 510 eV) chose the structures. PBEsol (510 eV) and rev-vdW-DF2 (510 eV) relaxed those again wherever they give a value, with no wider search. All are on r²SCAN+rVV10's lattice. In the DFT code each final energy had a search for lower electronic states with collinear spins, which doesn't try every magnetic order. There is no spin–orbit, zero-point or thermal term, and no vibrations were calculated. The free atom is in each method's lowest state, which needn't be the real atom's.", "search": "The learned potentials PET-MAD-S v1.6.0 and PET-OMat-S v1.0.0 (with D3) and a third one relaxed 470 random, grown and altered starts, and any that split or came within 4.3 Å of its periodic image was dropped. r²SCAN+rVV10 at 450 eV on a 1×1 k-mesh shifted off Γ began to relax 19 of their low structures, and went on with 8, of which 3 had the full settings. A potential also chose some of the relaxations' steps, but every structure here ends on DFT's own forces (at most 0.06 eV/Å, or 0.08 in the other relaxed methods).", "definitions": "A cluster is heaped if an atom sits on top of others, or stands over 1.2 Å above one and clearly further from the slab, so an upright one counts. Any other is called flat, and can be tilted, puckered or even three-dimensional. Either may be a saddle. One under which a bond of the slab has parted counts apart, as reacted. Reactions, alloying and defects weren't searched for. But for their difference, the energies are of the lower of flat and heaped, and a positive binding is a gain.", "known_errors": "This method missed our own marks against measurements. In r²SCAN+rVV10, dimers' binding on metals had a median error of 47% (0.09 eV; always guessing the measured median gives 34%), too strong in 6 of 14, with the right sign in 10 of 11 changes over 0.1 eV. Lone atoms' binding, nearly all on metals, had a median error of 26% (0.53 eV; always guessing the measured median gives 15%), too strong in 21 of 26, with the right sign in 48 of 62 changes over 0.1 eV. Whether the flat cluster of six is the lower gave the observed wetting in 50 of 59 pairs, and wrongly said 'wets' in 9 and 'does not wet' in 0, while guessing that metals alone are wetted gets 50. No nitride, silica or passivated face was among these. A search of twice the effort from another seed, on 25 random pairs of this sort, ended over 0.1 eV lower for 8 of 129 structures and as much higher for 1 (by at most 1.2 eV, or 11% of that one's binding against free atoms). It found 6 forms that the first hadn't, and missed 3. With a denser mesh (and a metal one layer thicker) or a wider sheet, the binding per atom of 12 clusters of four against free atoms moved by at most 0.09 eV (2%). Heaped less flat moved by at most 0.11 eV (10% of its mean size), but for one case whose new search missed the lowest heap, by 2.0 eV.", "doubts": ["Some of these results are doubtful; see the notes after them."], "note": "Its flat form's atoms differ in height by 1.0 Å, so that form isn't a level layer.", "energies_eV": {"heaped less flat, for the whole cluster (positive if flat is lower)": {"r²SCAN+rVV10": -0.87, "PBEsol": -1.1, "rev-vdW-DF2": -0.93}, "binding per atom, against lone adatoms": {"r²SCAN+rVV10": 2.15, "PBEsol": 2.38, "rev-vdW-DF2": 2.19}, "binding of the last atom, against a lone adatom": {"r²SCAN+rVV10": 2.8, "PBEsol": 3.15, "rev-vdW-DF2": 2.76}, "binding per atom, against free atoms": {"r²SCAN+rVV10": 2.57, "PBEsol": 2.74, "rev-vdW-DF2": 2.56}, "binding against two clusters, of 3 and 2 atoms": {"r²SCAN+rVV10": 3.99, "PBEsol": 4.44, "rev-vdW-DF2": 3.89}}, "agreement_on_the_sign": {"heaped less flat, for the whole cluster (positive if flat is lower)": "all 3 methods agree", "binding per atom, against lone adatoms": "all 3 methods agree"}, "structures_in_r²SCAN+rVV10": {"surface_cell_ang": [[11.53, 0.0], [-5.77, 9.99]], "flat": {"shape": "three-dimensional", "raised_atoms": 0, "distances_between_neighbours_ang": [2.83, 2.83, 2.85, 2.85, 2.86, 2.98, 2.98], "each_atom's_nearest_in_the_slab_ang": ["H 3.53", "H 3.19, H 3.43, H 3.49", "H 4.21", "H 3.40", "H 3.25"], "heights_over_the_clean_slab's_highest_atom_but_H_ang": [3.67, 3.42, 4.42, 3.67, 3.52], "largest_move_of_a_slab_atom_but_H_ang": 0.02, "bader_charge_e": 0.08, "atoms'_Hirshfeld_moments_muB": [0.1, 0.3, 0.3, 0.6, 0.6], "moment_of_the_cell_muB": 2.0, "highest_filled_and_lowest_empty_level_on_the_mesh_from_the_vacuum_eV": [-4.17, -3.99], "binding_within_the_cluster_lifted_off_and_frozen_eV": 11.41, "binding_of_that_frozen_cluster_to_the_slab_eV": 0.58, "distance_to_its_periodic_image_ang": 5.9, "atoms_from_its_middle_ang": ["Sn -1.02 0.53 -0.07", "Sn 0.73 -1.88 -0.32", "Sn 1.87 0.55 0.68", "Sn -2.10 -2.09 -0.07", "Sn 0.53 2.89 -0.22"], "nearest_slab_atoms_ang": ["H 0.01 -1.28 -3.37", "H -0.26 2.72 -3.37", "H -1.68 -2.85 -3.36", "H 1.64 -0.60 -3.37", "H 2.15 -2.86 -3.35", "H 0.24 0.47 -3.36", "H 1.94 2.04 -3.35", "H -2.19 -0.60 -3.35", "H 2.15 3.79 -3.35"]}, "heaped": {"shape": "three-dimensional", "raised_atoms": 2, "distances_between_neighbours_ang": [2.8, 2.8, 2.8, 2.81, 2.81, 2.81, 3.59, 3.72, 3.74, 3.74], "each_atom's_nearest_in_the_slab_ang": ["H 6.18", "H 4.49", "H 3.61", "H 3.22", "H 3.13, H 3.40, H 3.40"], "heights_over_the_clean_slab's_highest_atom_but_H_ang": [6.49, 4.86, 3.95, 3.34, 3.36], "largest_move_of_a_slab_atom_but_H_ang": 0.03, "bader_charge_e": 0.05, "atoms'_Hirshfeld_moments_muB": [0.0, 0.0, 0.0, 0.0, 0.0], "moment_of_the_cell_muB": 0.0, "highest_filled_and_lowest_empty_level_on_the_mesh_from_the_vacuum_eV": [-4.12, -3.53], "binding_within_the_cluster_lifted_off_and_frozen_eV": 12.39, "binding_of_that_frozen_cluster_to_the_slab_eV": 0.47, "distance_to_its_periodic_image_ang": 8.1, "atoms_from_its_middle_ang": ["Sn -0.27 -0.47 2.09", "Sn 0.83 1.52 0.46", "Sn -0.83 -1.53 -0.45", "Sn -1.49 1.13 -1.06", "Sn 1.77 -0.65 -1.04"], "nearest_slab_atoms_ang": ["H 0.93 -0.48 -4.05", "H -0.70 0.20 -4.04", "H -3.14 1.29 -4.02", "H 3.13 0.24 -4.02", "H 2.66 -2.05 -4.02", "H -0.98 2.86 -4.02", "H -1.21 -2.04 -4.01"]}}, "lone_adatom": {"binding_against_the_free_atom_eV": {"r²SCAN+rVV10": 0.42, "PBEsol": 0.36, "rev-vdW-DF2": 0.38}, "in_r²SCAN+rVV10": {"each_atom's_nearest_in_the_slab_ang": ["H 2.73, H 2.73, H 2.73, C 2.87"], "heights_over_the_clean_slab's_highest_atom_but_H_ang": [2.82], "largest_move_of_a_slab_atom_but_H_ang": 0.07, "bader_charge_e": 0.0, "atoms'_Hirshfeld_moments_muB": [1.8], "moment_of_the_cell_muB": 2.0, "highest_filled_and_lowest_empty_level_on_the_mesh_from_the_vacuum_eV": [-4.21, -3.13]}}, "free_atom's_unpaired_electrons": {"r²SCAN+rVV10": 2.0, "PBEsol": 2.0, "rev-vdW-DF2": 2.0, "HSE06+D3(BJ)": 2.0}, "clean_slab_in_r²SCAN+rVV10": {"band_edges_from_the_vacuum_on_a_3x3_mesh_through_Gamma_eV": [-3.96, -2.72]}, "other_runs": "Those of the lone adatom, the clean slab and the other references are in this pair's record of two atoms, and each smaller cluster's in its own.", "notes_on_the_results": {"doubts": ["The lone adatom is only metastable. A separate search found one that stretches or opens a bond of the surface, and is more strongly bound by 0.45 eV in PBEsol (56% of its binding), 0.31 eV in rev-vdW-DF2 (45% of its binding) and 0.23 eV in r²SCAN+rVV10 (35% of its binding).", "The program questioned the state or energy of the free atom in PBEsol (fractionally_occupied_shell) and the free atom in rev-vdW-DF2 (fractionally_occupied_shell)."]}, "run_times": ["relaxations with a learned potential, and not DFT, 5 runs (104 atoms): 1 to 24 s each on one shared H100.", "search for a cluster's structures on the learned potential PET-MAD-S v1.6.0 (104 atoms): 660 s on 8 vCPUs (AMD EPYC).", "search for a cluster's structures on the learned potential PET-OMat-S v1.0.0 (104 atoms): 969 s on 8 vCPUs (AMD EPYC).", "r²SCAN+rVV10 points of a first look at a cluster, in the DFT code, 5 runs (104 atoms): 87 to 182 s each on 8 vCPUs (AMD EPYC 9755, Intel Xeon).", "r²SCAN+rVV10 points of a first look at a cluster (first steps chosen on PET-MAD-S v1.6.0, corrected to them), in the DFT code, 6 runs (104 atoms): 89 to 222 s each on 8 vCPUs (AMD EPYC, AMD EPYC 9755, Intel Xeon).", "r²SCAN+rVV10 points of a first look at a cluster (first steps chosen on PET-OMat-S v1.0.0, corrected to them), in the DFT code, 8 runs (104 atoms): 87 to 238 s each on 8 vCPUs (AMD EPYC, AMD EPYC 9755, Intel Xeon).", "r²SCAN+rVV10 points that relax a cluster (first steps chosen on PET-OMat-S v1.0.0, corrected to them), in the DFT code, 3 runs (104 atoms): 50 to 169 s each on 8 vCPUs (AMD EPYC, Intel Xeon).", "r²SCAN+rVV10 points that relax a cluster (first steps chosen on PET-MAD-S v1.6.0, corrected to them), in the DFT code, 2 runs (104 atoms): 54 to 58 s each on 8 vCPUs (AMD EPYC).", "r²SCAN+rVV10 points that relax a cluster, with the search for lower states (first steps chosen on PET-OMat-S v1.0.0, corrected to them), in the DFT code (104 atoms): 375 s on 16 vCPUs (AMD EPYC).", "r²SCAN+rVV10 points that relax a cluster, with the search for lower states, in the DFT code, 2 runs (104 atoms): 221 to 264 s each on 16 vCPUs (Intel Xeon).", "PBEsol points that relax a cluster, with the search for lower states (first steps chosen on PET-OMat-S v1.0.0, corrected to them), in the DFT code (104 atoms): 311 s on 16 vCPUs (Intel Xeon).", "rev-vdW-DF2 points that relax a cluster, with the search for lower states (first steps chosen on PET-OMat-S v1.0.0, corrected to them), in the DFT code (104 atoms): 248 s on 16 vCPUs (AMD EPYC).", "r²SCAN+rVV10 single points of a cluster lifted off its slab, with the search for lower states, in the DFT code, 2 runs (5 atoms): 97 to 231 s each on 8 vCPUs (AMD EPYC, Intel Xeon).", "PBEsol points that relax a cluster, with the search for lower states, in the DFT code (104 atoms): 83 s on 16 vCPUs (AMD EPYC).", "rev-vdW-DF2 points that relax a cluster, with the search for lower states, in the DFT code (104 atoms): 252 s on 16 vCPUs (Intel Xeon)."]}